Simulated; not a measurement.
{"subject": "a clean grain boundary", "material": "WSi2 (C11b)", "boundary": "(116)[1-10] symmetric tilt boundary", "method": "Plane-wave PAW DFT in our DFT code, at 0 K, without vibrations or spin–orbit coupling. The cell is a periodic bicrystal of 66 atoms, with two equivalent boundaries about 13 Å apart. r²SCAN relaxed its atoms (to 0.01 eV/Å, from a shaken start in place of the program's test for saddles) and its third vector, with the other two held at r²SCAN's bulk lattice. The boundary's energy is the bicrystal's excess over the perfect crystal, on the same k-points in the plane. The work of separation is the energy to part one boundary into two faces in the same repeat, so it has no plastic work and no larger reconstruction. The faces are as the cut leaves them, and may keep part of the boundary. r²SCAN relaxed the faces on a coarser mesh, and their energy is on the bicrystal's. The values in PBEsol and RPBE are single points on r²SCAN's structures, scaled evenly to each method's own bulk volume. The bicrystal's mesh has 96 k-points, a Gaussian smearing of 0.15 eV is extrapolated to none, and the smooth cutoff's middle is 450 eV in r²SCAN, 450 eV in PBEsol and 450 eV in RPBE. The search for lower electronic states was on for these energies.", "search": "Potentials only proposed the structures. 538 trials, many with annealing, varied the grains' slide and the boundary's number of atoms, in repeats of up to 2 coincidence cells, at the crystal's own composition. Most ran on the learned potential NEP89, and the learned potential PET-MAD ranked the best. The first two searches, which were independent, ended on the same energy. r²SCAN relaxed 2 candidates, and this is the lowest that ended soundly, or the simplest within 0.003 J/m² plus 0.7% of it. The cut is the weakest that the potential found among 61 flat and wavy ones, with the two weakest compared in r²SCAN.", "lab_check": "Our energies of conducting compounds' boundaries have no lab check, as we found no usable measurement.", "our_tests": "These are of samples from all our crystals. Of 62 boundaries searched again, about three times as long and from other seeds, 4 fell by 3 to 5% in energy and no other by over 1%. In 30, grains 1.7 times as thick changed the energy by 1.3% on average (at most 6.5%), and the excess volume by 0.03 Å (10% of its mean). Relaxing 13 again, with no symmetry and the program's own tolerances and test for saddles, left 12 within 0.5%, while one grain of the other transformed. On six, VASP's r²SCAN was within 3% of our DFT code's in the work of separation, and in the energy within 4%, or 0.003 J/m² for a twin of 0.02.", "doubts": ["Its work of separation is an upper bound, as a larger repeat or a further search may find a weaker cut."], "geometry": {"relation": "The upper grain is the lower one turned by 180° about the boundary's normal.", "disorientation_deg": 60, "lower_grain's_directions": {"x": "[1-10]", "y": "[33-1]"}, "r²SCAN_lattice_constants_A": [3.212, 3.212, 7.804], "in_series": ["symmetric tilt about [1-10], at 60° (the tilt angle, which is 0° on (001))"]}, "boundary_energy_J_m2": {"r²SCAN": 1.271, "PBEsol": 1.192, "RPBE": 1.089}, "work_of_separation_J_m2": {"r²SCAN": 4.26, "PBEsol": 4.66, "RPBE": 3.7}, "agreement": "The methods agree on the sign of the boundary's energy, and span 14% of r²SCAN's value. The methods agree on the sign of the work of separation, and span 23% of r²SCAN's value.", "r²SCAN_form": {"about": "A bond joins unlike atoms within 3.27 Å, so any between like atoms go uncounted. An atom is disturbed if its nearest shells, of twelve or more atoms, lie, as a root mean square, over a tenth of the shortest bond from their places in either grain. A hole's radius is the distance from its middle to the nearest nucleus. Counts are for one boundary.", "excess_volume_A3_per_A2": 0.16, "repeat_in_coincidence_cells": 1, "repeat's_area_A2": 35.7, "the_boundary's_plane_is": "a mirror", "disturbed_atoms_per_nm2": 25.2, "net_bonds_missing_per_nm2": 11.2, "bonds_cut_in_separation_per_nm2": 22.4, "shortest_distances_A": {"bicrystal": {"Si–Si": 2.44, "Si–W": 2.5, "W–W": 2.7}, "bulk": {"Si–Si": 2.58, "Si–W": 2.61, "W–W": 3.21}}, "roomiest_hole's_radius_A": {"bicrystal": 1.92, "bulk": 1.74}}, "r²SCAN_sites": {"about": "The 6 most disturbed of the boundary's unlike sites, and then the bulk's.", "columns": ["element", "height_over_the_boundary_A", "in_each_repeat", "bonds", "shortest_bond_A", "mean_bond_A", "voronoi_volume_A3", "bader_charge_e"], "rows": [["Si", 0.0, 1, 3, 2.58, 2.6, 14.2, 0.0], ["W", 0.0, 1, 10, 2.58, 2.64, 14.1, 0.17], ["Si", 0.0, 1, 7, 2.63, 2.69, 14.4, -0.16], ["Si", 1.23, 2, 4, 2.52, 2.59, 14.0, -0.07], ["Si", 1.22, 2, 4, 2.56, 2.57, 13.9, -0.08], ["W", 1.35, 2, 8, 2.5, 2.58, 13.8, 0.03], ["W", "bulk", null, 10, 2.61, 2.61, 13.4, 0.09], ["Si", "bulk", null, 5, 2.61, 2.61, 13.4, -0.05]]}, "r²SCAN_other_forms": [{"repeat_in_coincidence_cells": 1, "boundary_energy_J_m2": 1.96, "excess_volume_A3_per_A2": 0.24}], "r²SCAN_structure": {"about": "The relaxed bicrystal, in Cartesian Å. One boundary lies at z = 12.58, and the other at about 0.", "cell": [[4.542, 0.0, 0.0], [0.0, 7.851, 0.0], [0.0, 0.0, 25.154]], "atoms": ["Si 1.14 7.47 0.00", "W 1.14 4.84 0.00", "Si 1.14 2.26 0.00", "Si 3.41 1.54 1.22", "Si 3.41 4.32 1.23", "W 3.41 6.84 1.35", "W 1.14 0.98 2.28", "Si 1.14 3.56 2.31", "Si 1.14 6.19 2.34", "W 3.41 2.92 3.42", "Si 3.41 0.31 3.48", "Si 3.41 5.54 3.49", "Si 1.14 2.29 4.57", "W 1.14 4.88 4.61", "Si 1.14 7.51 4.61", "Si 3.41 4.26 5.71", "Si 3.41 1.64 5.73", "W 3.41 6.87 5.74", "W 1.14 0.98 6.83", "Si 1.14 6.21 6.84", "Si 1.14 3.59 6.86", "Si 3.41 0.34 7.97", "W 3.41 2.97 7.97", "Si 3.41 5.56 8.01", "Si 1.14 2.31 9.08", "Si 1.14 7.54 9.10", "W 1.14 4.93 9.16", "Si 3.41 1.66 10.24", "Si 3.41 4.29 10.27", "W 3.41 6.87 10.30", "W 1.14 1.01 11.22", "Si 1.14 3.53 11.34", "Si 1.14 6.31 11.36", "Si 3.41 5.59 12.58", "Si 3.41 0.38 12.58", "W 3.41 3.01 12.58", "Si 1.14 6.31 13.80", "Si 1.14 3.53 13.81", "W 1.14 1.01 13.93", "W 3.41 6.87 14.86", "Si 3.41 4.29 14.88", "Si 3.41 1.66 14.91", "W 1.14 4.93 15.99", "Si 1.14 7.54 16.06", "Si 1.14 2.31 16.07", "Si 3.41 5.56 17.14", "W 3.41 2.97 17.18", "Si 3.41 0.34 17.18", "Si 1.14 3.59 18.29", "Si 1.14 6.21 18.31", "W 1.14 0.98 18.32", "W 3.41 6.87 19.41", "Si 3.41 1.64 19.42", "Si 3.41 4.26 19.44", "Si 1.14 7.51 20.55", "W 1.14 4.88 20.55", "Si 1.14 2.29 20.59", "Si 3.41 5.54 21.66", "Si 3.41 0.31 21.68", "W 3.41 2.92 21.74", "Si 1.14 6.19 22.82", "Si 1.14 3.56 22.85", "W 1.14 0.98 22.88", "W 3.41 6.84 23.80", "Si 3.41 4.32 23.92", "Si 3.41 1.54 23.93"]}, "run_times": ["search for the boundary's low forms, on the learned potential NEP89 (in LAMMPS) and the learned potential PET-MAD, 2 runs: 392 to 498 s each on 16 vCPUs (AMD EPYC).", "r²SCAN relaxation of the bulk, in our DFT code (3 atoms): 136 s on 16 vCPUs (AMD EPYC).", "r²SCAN relaxation of one form of the boundary, with single points of it and of the perfect crystal, in our DFT code, 2 runs (66 atoms): 118 to 136 s each on 16 vCPUs (AMD EPYC).", "r²SCAN single points of the bicrystal and the perfect crystal, in our DFT code, 2 runs (33 to 66 atoms): 310 to 367 s each on 16 vCPUs (AMD EPYC).", "search for the weakest cut, on the learned potential PET-MAD (66 atoms): 75 s on 16 vCPUs (AMD EPYC).", "r²SCAN relaxation and single point of the cleaved cell, in our DFT code, 2 runs (66 atoms): 366 to 475 s each on 16 vCPUs (AMD EPYC).", "PBEsol relaxation of the bulk, in our DFT code (3 atoms): 106 s on 16 vCPUs (AMD EPYC).", "PBEsol single points of the bicrystal and the perfect crystal, in our DFT code (66 atoms): 161 s on 16 vCPUs (AMD EPYC).", "PBEsol single point of the cleaved cell, in our DFT code (66 atoms): 233 s on 16 vCPUs (AMD EPYC).", "RPBE relaxation of the bulk, in our DFT code (3 atoms): 105 s on 16 vCPUs (AMD EPYC).", "RPBE single points of the bicrystal and the perfect crystal, in our DFT code (66 atoms): 155 s on 16 vCPUs (AMD EPYC).", "RPBE single point of the cleaved cell, in our DFT code (66 atoms): 236 s on 16 vCPUs (AMD EPYC)."]}